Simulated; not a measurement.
{"material": "A monolayer of SnS, of SnS's type, with 180° walls", "series": ["180° walls in a monolayer of SnS: the strain along x (with y held) changes", "180° walls in monolayers of SnS's type, with X and S: the element X changes", "180° walls in monolayers of SnS's type, with Sn and X: the element X changes", "180° walls in monolayers of SnS's type, with X and S above, Sn and S below: the element X changes", "180° walls in monolayers of SnS's type, with Sn and S above, X and S below: the element X changes", "180° walls in monolayers of SnS's type, with Sn and S above, Sn and X below: the element X changes"], "method": "Plane-wave PAW DFT in VASP, with static nuclei and no spin or spin–orbit coupling, for a free-standing layer. The layer's type of structure is assumed, and it may never have been made in that form. Stripes of the two polarities, with two uncharged walls along the first lattice vector, are relaxed in r²SCAN+rVV10, PBEsol and LDA, each on its own uniform layer's lattice, at 400 eV and 8×1 k-points in the wider cell. The starts aren't shaken, so a wall may be at a minimum or at the top of its barrier to motion, and no reconstruction was searched for. The FFT grids are set by hand, so that compared runs share them, and VASP warns wherever one is under its accurate size.", "definitions": "The layer has two puckered planes, in a rectangular cell of 4 atoms. Its polar shift is the metals' along x (armchair), against the chalcogens that they face across the layer. A wall's energy is half the stripes' over the uniform layer's in the same cell, per length, and is negative if stripes are preferred. It's a lone wall's only where the stripes reach nearly the whole uniform shift. Its width is twice the uniform shift over the steepest gradient between rows, and so can't be much under their spacing.", "known_errors": ["These walls weren't checked against measurements. Their energy follows the depth of the polar well, which differs widely between the methods."], "doubts": ["Some of these results are doubtful; see the notes after them."], "walls that start on a row with an upper metal, in a period of 6 cells": {"the_stripes_vanish_in": ["PBEsol", "LDA"], "energy_of_a_wall_meV_per_A": {"r²SCAN+rVV10": 58.2}, "share_of_the_uniform_shift_that_the_stripes_reach": {"r²SCAN+rVV10": 0.98}, "r²SCAN+rVV10": {"distance_between_walls_A": 11.9, "polar_shift_of_each_row_A": [0.0, 0.28, 0.396, 0.418, 0.396, 0.28, 0.0, -0.28, -0.396, -0.418, -0.396, -0.28], "polar_shift_with_no_walls_A": 0.427}}, "walls that start on a row with an upper metal, in a period of 10 cells": {"the_stripes_vanish_in": ["PBEsol", "LDA"], "energy_of_a_wall_meV_per_A": {"r²SCAN+rVV10": 58.39}, "width_A": {"r²SCAN+rVV10": 6.0}, "share_of_the_uniform_shift_that_the_stripes_reach": {"r²SCAN+rVV10": 1.0}, "r²SCAN+rVV10": {"distance_between_walls_A": 19.8, "polar_shift_of_each_row_A": [0.0, 0.284, 0.399, 0.423, 0.426, 0.425, 0.426, 0.423, 0.399, 0.284, 0.0, -0.284, -0.399, -0.423, -0.426, -0.425, -0.426, -0.423, -0.399, -0.284], "polar_shift_with_no_walls_A": 0.427}}, "walls that start between two rows, in a period of 6 cells": {"the_stripes_vanish_in": ["PBEsol", "LDA"], "energy_of_a_wall_meV_per_A": {"r²SCAN+rVV10": 57.67}, "share_of_the_uniform_shift_that_the_stripes_reach": {"r²SCAN+rVV10": 0.97}, "r²SCAN+rVV10": {"distance_between_walls_A": 11.9, "polar_shift_of_each_row_A": [-0.221, 0.221, 0.325, 0.415, 0.415, 0.325, 0.221, -0.221, -0.325, -0.415, -0.415, -0.325], "polar_shift_with_no_walls_A": 0.427}}, "walls that start between two rows, in a period of 10 cells": {"the_stripes_vanish_in": ["PBEsol", "LDA"], "energy_of_a_wall_meV_per_A": {"r²SCAN+rVV10": 57.92}, "width_A": {"r²SCAN+rVV10": 3.9}, "share_of_the_uniform_shift_that_the_stripes_reach": {"r²SCAN+rVV10": 1.0}, "r²SCAN+rVV10": {"distance_between_walls_A": 19.8, "polar_shift_of_each_row_A": [-0.22, 0.22, 0.33, 0.421, 0.422, 0.425, 0.425, 0.422, 0.421, 0.33, 0.22, -0.22, -0.33, -0.421, -0.422, -0.425, -0.425, -0.422, -0.421, -0.33], "polar_shift_with_no_walls_A": 0.427}}, "lower_wall_in_the_wider_stripes": {"r²SCAN+rVV10": "between two rows"}, "r²SCAN+rVV10_structure_of_the_wider_stripes_with_walls_between_two_rows": {"cell_A": [[4.3359, 0.0, 0.0], [0.0, 39.6473, 0.0], [0.0, 0.0, 17.0]], "fractional_positions": {"Sn": "0.9889 0.9995 0.5858; 0.6020 0.0505 0.4142; 0.1282 0.0999 0.5851; 0.6520 0.1504 0.4126; 0.1565 0.1999 0.5866; 0.6575 0.2502 0.4126; 0.1575 0.2998 0.5874; 0.6565 0.3501 0.4134; 0.1520 0.3996 0.5874; 0.6282 0.4501 0.4149; 0.1020 0.4995 0.5858; 0.4889 0.5505 0.4142; 0.9627 0.5999 0.5851; 0.4389 0.6504 0.4126; 0.9344 0.6999 0.5866; 0.4334 0.7502 0.4126; 0.9334 0.7998 0.5874; 0.4344 0.8501 0.4134; 0.9389 0.8996 0.5874; 0.4627 0.9501 0.4149", "S": "0.5512 0.0499 0.5630; 0.0397 0.0001 0.4370; 0.5550 0.1496 0.5613; 0.0521 0.0995 0.4358; 0.5594 0.2499 0.5617; 0.0591 0.2001 0.4375; 0.5591 0.3499 0.5625; 0.0594 0.3001 0.4383; 0.5521 0.4505 0.5642; 0.0550 0.4004 0.4387; 0.5397 0.5499 0.5630; 0.0512 0.5001 0.4370; 0.5359 0.6496 0.5613; 0.0388 0.5995 0.4358; 0.5315 0.7499 0.5617; 0.0318 0.7001 0.4375; 0.5318 0.8499 0.5625; 0.0315 0.8001 0.4383; 0.5388 0.9505 0.5642; 0.0359 0.9004 0.4387"}}, "notes_on_the_results": {"doubts": ["In PBEsol and LDA even the wider stripes vanish as they relax, so no wall is given. Stripes that were wider still might survive."]}, "run_times": ["r²SCAN+rVV10 relaxation in VASP, 2 runs (4 atoms): 389 to 1,069 s each on 16 vCPUs (AMD EPYC).", "r²SCAN+rVV10 relaxation in VASP, 2 runs (4 atoms): 506 to 1,038 s each on 8 vCPUs (AMD EPYC).", "r²SCAN+rVV10 relaxation in VASP, 13 runs (24 to 40 atoms): 337 to 5,705 s each on 32 vCPUs (AMD EPYC, Intel Xeon).", "PBEsol relaxation in VASP, 3 runs (4 atoms): 135 to 409 s each on 8 vCPUs (AMD EPYC).", "PBEsol relaxation in VASP, 8 runs (24 to 40 atoms): 228 to 2,291 s each on 32 vCPUs (AMD EPYC, Intel Xeon).", "LDA relaxation in VASP, 3 runs (4 atoms): 83 to 416 s each on 8 vCPUs (AMD EPYC).", "LDA relaxation in VASP, 7 runs (24 to 40 atoms): 119 to 1,839 s each on 32 vCPUs (AMD EPYC, Intel Xeon)."]}